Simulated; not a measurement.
{"formula": "SrBiF7", "space_group": "P2_1/m", "property": "Bader charges", "method": {"name": "r²SCAN, with Bader's analysis of the density", "program": "our DFT code", "known_error": "In our tests on over 100 crystals, our DFT code's and VASP's mean charges of an element differed by 0.01 e in the median, and by about 0.3 e at most, in perchlorates, where our DFT code's match a calculation with all the electrons."}, "notes": ["A Bader charge is not an oxidation state: in a salt it's usually smaller, and in an alloy it also counts how the atoms share the space.", "Our own script averages the atoms' charges, and gives any maximum of the density on a bond between two like atoms of a non-metal or metalloid to those atoms.", "The values leave out spin–orbit coupling.", "The remaining notes are on the crystal's structure and ground state.", "The gap of a halide in r²SCAN is typically 25 to 35% too narrow, by our tests."], "structure": {"cell": {"a": 4.922, "b": 7.392, "c": 6.813, "beta": 94.42}, "sites": [["Sr", "2e", 0.0373, 0.25, 0.3135], ["Bi", "2e", 0.4637, 0.25, 0.7824], ["F", "2e", 0.1445, 0.25, 0.9541], ["F", "2e", 0.5956, 0.25, 0.5014], ["F", "2e", 0.6415, 0.25, 0.068], ["F", "4f", 0.1884, 0.0728, 0.6334], ["F", "4f", 0.3121, 0.5202, 0.2051]], "relaxed_in": "r²SCAN", "starting_structure": "a guess, made by putting other elements into another crystal's structure, and relaxing or resizing it with learned potentials"}, "values": {"mean_charges_e": {"Sr": 1.78, "Bi": 3.04, "F": -0.69}, "mean_basin_volumes_Å3": {"Sr": 16.4, "Bi": 11.3, "F": 13.7}}, "ground_state": {"method": "r²SCAN", "program": "our DFT code", "energy_above_hull_meV_per_atom": 0, "magnetic_order": "none"}, "run_times": {"this_property": ["Our DFT code, r²SCAN single point with Bader charges (18 atoms, 168 k-points): 10 s on 16 vCPUs (AMD EPYC)."]}}